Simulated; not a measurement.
{"formula": "Cs3AsO3S", "space_group": "P2_1/m", "property": "Bader charges", "method": {"name": "r²SCAN+rVV10, with Bader's analysis of the density", "program": "our DFT code", "known_error": "In our tests on over 100 crystals, our DFT code's and VASP's mean charges of an element differed by 0.01 e in the median, and by about 0.3 e at most, in perchlorates, where our DFT code's match a calculation with all the electrons."}, "notes": ["A Bader charge is not an oxidation state: in a salt it's usually smaller, and in an alloy it also counts how the atoms share the space.", "Our own script averages the atoms' charges, and gives any maximum of the density on a bond between two like atoms of a non-metal or metalloid to those atoms.", "The remaining notes are on the crystal's structure and ground state.", "The gap in r²SCAN+rVV10 is typically 20 to 30% too narrow, by our tests."], "structure": {"cell": {"a": 6.778, "b": 6.322, "c": 9.532, "beta": 98.47}, "sites": [["Cs", "2e", 0.1747, 0.25, 0.0279], ["Cs", "2e", 0.2367, 0.25, 0.5096], ["Cs", "2e", 0.7019, 0.25, 0.2413], ["As", "2e", 0.8139, 0.25, 0.7112], ["O", "2e", 0.7023, 0.25, 0.5406], ["O", "4f", 0.0411, 0.532, 0.2556], ["S", "2e", 0.5891, 0.25, 0.8551]], "relaxed_in": "r²SCAN+rVV10", "starting_structure": "a guess, made by putting other elements into another crystal's structure, and relaxing or resizing it with learned potentials"}, "values": {"mean_charges_e": {"Cs": 0.84, "As": 2.39, "O": -1.3, "S": -1.03}, "mean_basin_volumes_Å3": {"Cs": 34.9, "As": 9.4, "O": 17.7, "S": 34.9}}, "ground_state": {"method": "r²SCAN+rVV10", "program": "our DFT code", "energy_above_hull_meV_per_atom": 0, "magnetic_order": "none"}, "run_times": {"this_property": ["Our DFT code, r²SCAN+rVV10 single point with Bader charges (16 atoms, 96 k-points): 21 s on 16 vCPUs (Intel Xeon)."]}}